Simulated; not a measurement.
{"property": "how strain changes a point defect's energies", "host": "zinc-blende ZnS", "formula": "ZnS", "defect": "Na on a site of Zn", "symbol": "Na_Zn", "method": "Plane-wave PAW DFT, in a supercell of 256 sites with one k-point away from Γ, Gaussian smearing of 0.01 eV and no symmetry, at 0 K and without vibrations, dispersion or spin–orbit coupling. Each charge starts from its own lowest site, structure and spin, which a search of many sites, rebonded shapes and random moves had found in r²SCAN and HSE06, without strain and with an older build. HSE06 relaxed the atoms to 0.005 eV/Å without strain, and to 0.01 at each strain of the series. DD-r²SCAN and r²SCAN each moved the atoms again, without strain. Each method has its own lattice and elastic constants, and its cutoff's middle is 390 eV in HSE06, 450 eV in DD-r²SCAN and 450 eV in r²SCAN. DD-r²SCAN is a dielectric-dependent global hybrid on r²SCAN, whose 18.4% of exact exchange is the inverse of r²SCAN's optical permittivity. G₀W₀ gives only the slope of the host's gap, on r²SCAN's orbitals and lattice and among 6×6×6 k-points. Each relaxed cell was searched for lower electronic states. A strained one starts from the unstrained structure and magnetic order, so another form may come lower under strain. Dipoles come from the stress less the perfect supercell's, averaged over the defect's own symmetry. Charged formation energies have Kumagai and Oba's correction, with r²SCAN's static permittivity and its slope in the strain. Their dipoles take the band edge's own slope, in place of the program's estimated offset.", "known_error": "Against measurements, and as a share of their mean size, HSE06 missed the volumes of 12 dopants in Si, Ge, GaAs and diamond by 20% on average, the pressure shifts of 16 levels in Si, Ge, GaAs and InP by 19%, and the traceless dipoles of 6 defects in Si and diamond by 26%, with every clear sign right. Most of those levels' shifts are largely the band's own. No other host was checked, and so no oxide or nitride.", "definitions": "Strain and stress are positive in tension. The conventional cell's a lies along x and its b in the plane of x and y, and tensors are listed as xx, yy, zz, yz, xz and xy. The elastic dipole is minus the formation energy's slope in the strain, with the atoms' chemical potentials fixed. The relaxation volume is that energy's slope in the pressure, where 1 Å³ is 6.24 meV/GPa. It's the crystal's change of volume at a fixed number of sites. An atom's listed neighbours are only its nearest, and may leave out bonds that are over about a tenth longer. A charged defect's values depend on where its electrons go, and have the Fermi level tied to the valence band's top unless they name the conduction band. Where a strain splits either edge, dipoles and slopes take its mean, while the series takes the highest valence state and the lowest conduction one. Under biaxial strain the crystal is a film on the named plane with a free face, and under uniaxial stress a bar along the named direction with free sides, both by linear elasticity.", "notes": [], "host_crystal": {"space_group": "F-43m", "a_b_c_Å": {"HSE06": [5.425, 5.425, 5.425], "DD-r²SCAN": [5.393, 5.393, 5.393], "r²SCAN": [5.39, 5.39, 5.39]}, "volume_per_atom_Å3": {"HSE06": 19.96, "DD-r²SCAN": 19.61, "r²SCAN": 19.58}, "bulk_modulus_GPa": {"HSE06": 75, "DD-r²SCAN": 80, "r²SCAN": 79}, "elastic_constants_in_HSE06_GPa": {"C11": 103, "C12": 61, "C44": 48}, "band_gap_eV": {"HSE06": 3.28, "DD-r²SCAN": 3.93, "r²SCAN": 2.71}, "gap_under_pressure_meV_per_GPa": {"HSE06": 63.2, "DD-r²SCAN": 61.6, "r²SCAN": 58.5, "G₀W₀": 63.8}, "dipole_to_add_per_unit_charge_for_the_conduction_band_in_HSE06_eV": [4.7, 4.7, 4.7, 0.0, 0.0, 0.0]}, "states": [{"charge": -1, "net_spin_μB": 0, "structure_in_HSE06": {"point_group_within_0.04_Å": "-43m", "in_words": "One Na has 4 S at 2.57 to 2.58 Å, and lies on a site of Zn, which in the perfect crystal has 4 neighbours at a mean 2.35 Å.", "nearest_atoms_Å": ["Na 0.00 0.00 0.00", "S -1.49 1.49 -1.49", "S -1.49 -1.49 1.49", "S 1.49 1.49 1.49", "S 1.49 -1.49 -1.49"]}, "Bader_charges_and_volumes_in_HSE06": "Na +0.82 e and 8.9 Å³; the perfect host's S -0.98 e and 26.7 Å³; the perfect host's Zn +0.98 e and 13.2 Å³", "elastic_dipole_eV": {"HSE06": [5.4, 5.4, 5.4, 0.0, 0.0, 0.0], "DD-r²SCAN": [5.6, 5.6, 5.6, 0.0, 0.0, 0.0], "r²SCAN": [5.5, 5.5, 5.5, 0.0, 0.0, 0.0]}, "relaxation_volume_Å3": {"HSE06": 11.6, "DD-r²SCAN": 11.2, "r²SCAN": 11.2}, "relaxation_volume_with_the_Fermi_level_at_the_conduction_band_Å3": {"HSE06": 1.5, "DD-r²SCAN": 1.3, "r²SCAN": 1.8}, "slopes_of_the_formation_energy": {"meV_per_%_of_biaxial_strain": {"(0 0 1)": {"HSE06": -45, "DD-r²SCAN": -45, "r²SCAN": -44}}, "meV_per_%_of_strain_under_uniaxial_stress": {"[1 1 0]": {"HSE06": -23, "DD-r²SCAN": -23, "r²SCAN": -23}}}}], "agreement_of_the_methods": "Each of the defect's volumes and slopes has 3 methods. Of the 4 that aren't close to zero, they agree on every sign, and their range is a median 2% of the largest size.", "series_in_HSE06": {"hydrostatic_pressure": {"volume_change_%": [-1.5, 0.0, 1.5], "pressure_GPa": [1.16, 0.0, -1.09], "band_gap_eV": [3.355, 3.284, 3.213], "charge_-1": {"change_in_formation_energy_meV": [81, 0, -82], "mean_distance_from_Na_to_its_4_nearest_S_Å": [2.555, 2.574, 2.593]}}, "biaxial_strain_on_(0 0 1)": {"strain_%": [-2.0, -1.0, 0.0, 1.0, 2.0], "stress_GPa": [-1.97, -0.95, 0.0, 0.9, 1.75], "volume_change_per_unit_strain": 0.82, "band_gap_eV": [3.3, 3.295, 3.284, 3.194, 3.108], "rise_of_the_valence_top_beyond_its_mean_slope_meV": [58, 27, 0, 50, 95], "what_spin–orbit_coupling_would_add_to_that_rise_meV": [-1, -1, 0, -14, -19], "charge_-1": {"change_in_formation_energy_meV": [20, 14, 0, -97, -195], "mean_distance_from_Na_to_its_4_nearest_S_Å": [2.554, 2.564, 2.574, 2.584, 2.594]}}, "uniaxial_stress_along_[1 1 0]": {"strain_%": [-1.0, 0.0, 1.0], "stress_GPa": [-0.96, 0.0, 0.93], "volume_change_per_unit_strain": 0.42, "band_gap_eV": [3.26, 3.284, 3.237], "rise_of_the_valence_top_beyond_its_mean_slope_meV": [42, 0, 25], "what_spin–orbit_coupling_would_add_to_that_rise_meV": [-13, 0, -5], "charge_-1": {"change_in_formation_energy_meV": [-21, 0, -50], "mean_distance_from_Na_to_its_4_nearest_S_Å": [2.569, 2.574, 2.579]}}}, "run_times": ["HSE06 relaxation and search for lower states of the perfect supercell, in the DFT code (256 atoms): 50 s on one H200.", "HSE06 relaxation and search for lower states, in the DFT code (256 atoms): 72 s on one H100.", "HSE06 relaxations and searches for lower states under strain of the perfect supercell, in the DFT code, 3 runs (256 atoms): 87 to 178 s each on one H200.", "HSE06 relaxations and searches for lower states under strain, in the DFT code (256 atoms): 402 s on one H100.", "DD-r²SCAN relaxation and search for lower states of the perfect supercell, in the DFT code (256 atoms): 86 s on one H200.", "DD-r²SCAN relaxation and search for lower states, in the DFT code (256 atoms): 84 s on one H100.", "r²SCAN relaxation and search for lower states of the perfect supercell, in the DFT code (256 atoms): 191 s on 32 vCPUs (AMD EPYC).", "r²SCAN relaxation and search for lower states, in the DFT code (256 atoms): 504 s on 32 vCPUs (Intel Xeon)."]}